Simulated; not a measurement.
{"material": "F-43m ZnSe(110) on R-3c GaF₃(10-14)", "family": "junctions of semiconductors and insulators", "design": {"substrate": "GaF3", "film": "ZnSe", "fit": 1}, "method": "One abrupt interface between two stoichiometric slabs in vacuum, at 0 K, with the film strained to the substrate. Each crystal was relaxed beforehand in r²SCAN+rVV10 in VASP. The learned potential PET-MAD ranked its faces and endings, and with D3 chose the arrangement, and but for a ferromagnet set the film's thinning and inner displacements and each slab's far face, which DFT holds as they are. r²SCAN+rVV10 in our DFT code (PAW, 480 eV, dipole correction) relaxed up to 6 Å on each side of the interface, and the same atoms of each slab alone, for up to three pairs of endings. The values are those of the pair with the highest work of separation less what its two cuts cost in the potential. Band edges are those of the unstrained bulk crystals in HSE06, plus any spin–orbit shift from r²SCAN in VASP, lined up by the atoms' potentials in each slab's middle, and followed to the interface along any field there.", "check_against_measurements": {"summary": "The valence offsets were compared with published measurements on 103 pairs, whatever face was measured, and the conduction offsets on 40, many of them derived from measured gaps. They were 0.91 and 0.93 eV off (root mean square). Half of the valence offsets were within 0.38 eV, but 19 missed by over 1 eV, and the worst by 3.9 eV. Sorted afterwards, those with a face that is said to be made neutral by a partly filled plane, or with a warning of a field, did no better than predicting no change, and those with a gap of over 6 eV were about 1.2 eV off. The work and the dipole are unchecked. About a fifth of the library was added after this comparison: most of its magnets, ordered alloys and semimetals, every crystal of over 24 atoms, and those with Pr, Nd or a noble gas.", "properties": {"valence offset": {"bar": "missed, with a mean error in a change of 0.92 eV, against a bar of 0.35 and 1.76 for predicting no change", "least_change_taken_as_resolved": "0.95 eV"}, "conduction offset": {"bar": "missed, with a mean error in a change of 0.70 eV, against a bar of 0.35 and 1.42 for predicting no change", "least_change_taken_as_resolved": "0.95 eV"}}}, "known_limit": "Our DFT code often warns that a k-mesh, which is shifted off Γ, lacks the crystal's symmetry. For 107 bulk crystals with that warning, the HSE06 gaps were within 0.1 eV of VASP's. Its effect on the slabs is untested.", "warnings": ["Nothing tests whether the two crystals would react, or whether this interface could be grown. Other faces, endings or oxygen contents can give very different values."], "caution": "Some of these results are doubtful; see the notes after them.", "substrate": {"formula": "GaF3", "space_group": "R-3c", "lattice_lengths_A": [4.829, 4.829, 13.186], "face": "(10-14)", "cells_in_the_ending": 1, "outer_planes_before_relaxing": "F₂, Ga₂F₂ at 0.9 Å, F₂ at 1.9 Å, F₂ at 2.6 Å", "hse06_gap_eV": 7.76, "spin_orbit_coupling_included": true, "bare_ionisation_energy_eV": 13.56, "bare_electron_affinity_eV": 5.79}, "film": {"formula": "ZnSe", "space_group": "F-43m", "lattice_lengths_A": [5.645, 5.645, 5.645], "face": "(110)", "cells_in_the_ending": 1, "outer_planes_before_relaxing": "ZnSe, ZnSe at 2.0 Å", "hse06_gap_eV": 2.34, "spin_orbit_coupling_included": true, "bare_ionisation_energy_eV": 6.16, "bare_electron_affinity_eV": 3.82}, "fit": "3 cells of ZnSe(110) on 2 of GaF₃(10-14), with [1-1-2] along [20-2-1], in 68.6 Å² and 172 atoms; the film is strained by +2.7% and −1.2% in the plane and −0.5% along its normal", "values": {"valence_offset_eV": 5.49, "conduction_offset_eV": 0.07, "work_of_separation_J_per_m2": 0.66, "shortest_distance_across_A": 2.04, "interface_dipole_eV": -1.9, "alignment": "between types I and II, as the two conduction edges are nearly level"}, "standard_errors": {}, "definitions": {"valence_offset_eV": "The film's valence edge less the substrate's.", "conduction_offset_eV": "The film's conduction edge less the substrate's.", "work_of_separation_J_per_m2": "The energy to part the interface into two relaxed slabs, with the film still strained.", "shortest_distance_across_A": "The shortest distance between an atom of the substrate and one of the film.", "interface_dipole_eV": "How far joining raises the film's levels against the substrate's, from where a common vacuum level puts them."}, "search": ["the learned potential PET-MAD, with D3's dispersion, relaxed 32 placings, and has a work of separation of 0.74 J/m² for this one", "GaF₃ ends, before relaxing and in one cell of its face, in F₂, Ga₂F₂ at 0.9 Å, F₂ at 1.9 Å, F₂ at 2.6 Å", "ZnSe ends, before relaxing and in one cell of its face, in ZnSe, ZnSe at 2.0 Å"], "other_endings": [], "bonding": "shortest distance across 2.04 Å (Zn–F, the film's atom first); contacts within 1.17 times their covalent radii and 0.7 Å of both atoms' shortest: Zn–F 1.5 per nm² at 2.04 Å, Se–Ga 2.9 per nm² at 2.56–2.64 Å", "structure": {"cell_A": [[0.0, 7.1, 0.0], [-9.658, 0.0, 0.0], [0.0, 0.0, 51.2]], "symbols": "F F Ga Ga F F F F F F Ga Ga F F F F F F Ga Ga F F F F F F Ga Ga F F F F F F Ga Ga F F F F F F Ga Ga F F F F F F Ga Ga F F F F F F Ga Ga F F F F F F Ga Ga F F F F F F Ga Ga F F F F F F Ga Ga F F F F F F Ga Ga F F F F F F Ga Ga F F F F F F Ga Ga F F F F Zn Se Zn Se Zn Se Zn Se Zn Se Zn Se Zn Se Zn Se Zn Se Zn Se Zn Se Zn Se Zn Se Zn Se Zn Se Zn Se Zn Se Zn Se Zn Se Zn Se Zn Se Zn Se Zn Se Zn Se Zn Se Zn Se Zn Se Zn Se Zn Se Zn Se", "substrate_atoms": 112, "positions_from_the_learned_potential_A": [[-3.94, 5.49, 6.76], [-0.92, 1.96, 6.8], [-4.88, 1.6, 8.25], [-4.78, 5.15, 8.24], [-4.16, 3.36, 8.35], [-0.65, 6.91, 8.35], [-1.53, 4.6, 9.09], [-3.29, 1.05, 9.09], [-0.93, 1.95, 9.87], [-3.89, 5.5, 9.86], [-2.39, 4.88, 10.78], [-2.44, 1.33, 10.78], [-1.77, 6.67, 10.81], [-3.06, 3.12, 10.81], [-3.97, 0.76, 11.71], [-0.86, 4.31, 11.71], [-3.29, 5.19, 12.43], [-1.54, 1.64, 12.43], [-4.83, 1.06, 13.37], [-4.83, 4.61, 13.37], [-4.17, 2.84, 13.37], [-0.66, 6.39, 13.37], [-1.54, 4.03, 14.31], [-3.29, 0.48, 14.31], [-0.88, 1.38, 15.02], [-3.95, 4.93, 15.02], [-2.41, 4.35, 15.96], [-2.41, 0.8, 15.96], [-1.76, 6.12, 15.96], [-3.07, 2.57, 15.96], [-3.95, 0.22, 16.9], [-0.88, 3.77, 16.9], [-3.29, 4.66, 17.61], [-1.54, 1.11, 17.61], [-4.83, 0.53, 18.55], [-4.83, 4.08, 18.55], [-4.17, 2.31, 18.55], [-0.66, 5.86, 18.55], [-1.53, 3.49, 19.49], [-3.29, 7.05, 19.48], [-0.88, 0.83, 20.23], [-3.95, 4.38, 20.22], [-2.38, 3.82, 21.1], [-2.45, 0.27, 21.11], [-1.75, 5.6, 21.16], [-3.04, 2.06, 21.19], [-4.03, 6.9, 21.99], [-0.87, 3.21, 22.08], [-3.21, 4.23, 22.79], [-1.57, 0.5, 22.84], [-4.82, 0.13, 23.72], [-4.76, 3.77, 23.62], [-4.26, 1.95, 23.72], [-0.61, 5.2, 23.76], [-1.48, 2.77, 24.71], [-3.39, 6.47, 24.44], [-8.77, 5.49, 6.76], [-5.75, 1.96, 6.8], [-0.05, 1.6, 8.25], [-9.6, 5.15, 8.24], [-8.99, 3.36, 8.35], [-5.48, 6.91, 8.35], [-6.36, 4.6, 9.09], [-8.12, 1.05, 9.09], [-5.76, 1.95, 9.87], [-8.72, 5.5, 9.86], [-7.22, 4.88, 10.78], [-7.27, 1.33, 10.78], [-6.6, 6.67, 10.81], [-7.89, 3.12, 10.81], [-8.8, 0.76, 11.71], [-5.69, 4.31, 11.71], [-8.12, 5.19, 12.43], [-6.37, 1.64, 12.43], [-9.66, 1.06, 13.37], [-9.66, 4.61, 13.37], [-9.0, 2.84, 13.37], [-5.49, 6.39, 13.37], [-6.37, 4.03, 14.31], [-8.12, 0.48, 14.31], [-5.71, 1.38, 15.02], [-8.78, 4.93, 15.02], [-7.24, 4.35, 15.96], [-7.24, 0.8, 15.96], [-6.59, 6.12, 15.96], [-7.9, 2.57, 15.96], [-8.78, 0.22, 16.9], [-5.71, 3.77, 16.9], [-8.12, 4.66, 17.61], [-6.37, 1.11, 17.61], [-9.66, 0.53, 18.55], [-9.66, 4.08, 18.55], [-9.0, 2.31, 18.55], [-5.49, 5.86, 18.55], [-6.35, 3.5, 19.54], [-8.13, 7.05, 19.52], [-5.7, 0.86, 20.21], [-8.81, 4.39, 20.23], [-7.29, 3.81, 21.14], [-7.21, 0.26, 21.12], [-6.59, 5.58, 21.16], [-7.9, 2.02, 21.16], [-8.72, 6.64, 22.07], [-5.77, 3.25, 22.16], [-8.12, 4.02, 22.89], [-6.43, 0.62, 22.85], [-0.03, 6.97, 23.59], [-0.02, 3.39, 23.76], [-9.0, 1.63, 23.6], [-5.63, 5.42, 23.65], [-4.81, 3.81, 25.42], [-8.81, 6.76, 25.16], [-1.17, 6.89, 43.81], [-2.11, 1.88, 44.44], [-1.39, 2.97, 42.39], [-2.17, 5.32, 42.3], [-1.39, 6.54, 40.3], [-8.6, 6.52, 40.35], [-1.39, 2.98, 38.35], [-2.17, 5.33, 38.35], [-1.39, 6.53, 36.36], [-8.61, 6.51, 36.36], [-1.39, 2.98, 34.37], [-2.17, 5.33, 34.37], [-1.39, 6.53, 32.39], [-8.61, 6.51, 32.39], [-1.41, 2.98, 30.38], [-2.2, 5.31, 30.49], [-1.37, 6.52, 28.55], [-8.59, 6.59, 28.49], [-1.22, 3.22, 26.75], [-1.99, 5.43, 26.59], [-4.39, 2.15, 43.81], [-5.33, 4.25, 44.44], [-4.61, 5.34, 42.39], [-5.39, 0.59, 42.3], [-4.61, 1.81, 40.3], [-2.16, 1.79, 40.35], [-4.61, 5.35, 38.35], [-5.39, 0.59, 38.35], [-4.61, 1.8, 36.36], [-2.17, 1.78, 36.36], [-4.61, 5.35, 34.37], [-5.39, 0.59, 34.37], [-4.61, 1.8, 32.39], [-2.17, 1.78, 32.39], [-4.63, 5.35, 30.4], [-5.35, 0.61, 30.35], [-4.63, 1.75, 28.22], [-2.18, 1.75, 28.41], [-4.34, 5.39, 26.7], [-5.5, 0.42, 26.28], [-7.61, 4.52, 43.81], [-8.55, 6.61, 44.44], [-7.83, 0.6, 42.39], [-8.61, 2.96, 42.3], [-7.83, 4.17, 40.3], [-5.38, 4.16, 40.35], [-7.83, 0.61, 38.35], [-8.61, 2.96, 38.35], [-7.83, 4.16, 36.36], [-5.39, 4.14, 36.36], [-7.83, 0.61, 34.37], [-8.61, 2.96, 34.37], [-7.83, 4.16, 32.39], [-5.39, 4.14, 32.39], [-7.78, 0.67, 30.43], [-8.62, 3.01, 30.35], [-7.81, 4.26, 28.33], [-5.4, 4.08, 28.47], [-7.87, 0.79, 26.58], [-8.49, 3.12, 26.24]], "relaxed_positions_A": [[-3.94, 5.49, 6.76], [-0.92, 1.96, 6.8], [-4.88, 1.6, 8.25], [-4.78, 5.15, 8.24], [-4.16, 3.36, 8.35], [-0.65, 6.91, 8.35], [-1.53, 4.6, 9.09], [-3.29, 1.05, 9.09], [-0.93, 1.95, 9.87], [-3.89, 5.5, 9.86], [-2.39, 4.88, 10.78], [-2.44, 1.33, 10.78], [-1.77, 6.67, 10.81], [-3.06, 3.12, 10.81], [-3.97, 0.76, 11.71], [-0.86, 4.31, 11.71], [-3.29, 5.19, 12.43], [-1.54, 1.64, 12.43], [-4.83, 1.06, 13.37], [-4.83, 4.61, 13.37], [-4.17, 2.84, 13.37], [-0.66, 6.39, 13.37], [-1.54, 4.03, 14.31], [-3.29, 0.48, 14.31], [-0.88, 1.38, 15.02], [-3.95, 4.93, 15.02], [-2.41, 4.35, 15.96], [-2.41, 0.8, 15.96], [-1.76, 6.12, 15.96], [-3.07, 2.57, 15.96], [-3.95, 0.22, 16.9], [-0.88, 3.77, 16.9], [-3.29, 4.66, 17.61], [-1.54, 1.11, 17.61], [-4.83, 0.53, 18.55], [-4.83, 4.08, 18.55], [-4.17, 2.31, 18.55], [-0.66, 5.86, 18.55], [-1.52, 3.51, 19.47], [-3.28, 7.07, 19.45], [-0.9, 0.83, 20.2], [-3.92, 4.38, 20.19], [-2.35, 3.83, 21.12], [-2.47, 0.28, 21.12], [-1.77, 5.62, 21.11], [-3.03, 2.08, 21.14], [-4.07, 6.94, 21.96], [-0.86, 3.22, 22.08], [-3.21, 4.23, 22.76], [-1.55, 0.51, 22.79], [-4.83, 0.13, 23.76], [-4.75, 3.76, 23.61], [-4.25, 1.95, 23.66], [-0.62, 5.21, 23.72], [-1.54, 2.77, 24.67], [-3.35, 6.45, 24.34], [-8.77, 5.49, 6.76], [-5.75, 1.96, 6.8], [-0.05, 1.6, 8.25], [-9.6, 5.15, 8.24], [-8.99, 3.36, 8.35], [-5.48, 6.91, 8.35], [-6.36, 4.6, 9.09], [-8.12, 1.05, 9.09], [-5.76, 1.95, 9.87], [-8.72, 5.5, 9.86], [-7.22, 4.88, 10.78], [-7.27, 1.33, 10.78], [-6.6, 6.67, 10.81], [-7.89, 3.12, 10.81], [-8.8, 0.76, 11.71], [-5.69, 4.31, 11.71], [-8.12, 5.19, 12.43], [-6.37, 1.64, 12.43], [-9.66, 1.06, 13.37], [-9.66, 4.61, 13.37], [-9.0, 2.84, 13.37], [-5.49, 6.39, 13.37], [-6.37, 4.03, 14.31], [-8.12, 0.48, 14.31], [-5.71, 1.38, 15.02], [-8.78, 4.93, 15.02], [-7.24, 4.35, 15.96], [-7.24, 0.8, 15.96], [-6.59, 6.12, 15.96], [-7.9, 2.57, 15.96], [-8.78, 0.22, 16.9], [-5.71, 3.77, 16.9], [-8.12, 4.66, 17.61], [-6.37, 1.11, 17.61], [-9.66, 0.53, 18.55], [-9.66, 4.08, 18.55], [-9.0, 2.31, 18.55], [-5.49, 5.86, 18.55], [-6.35, 3.53, 19.52], [-8.13, 7.08, 19.5], [-5.72, 0.87, 20.18], [-8.8, 4.39, 20.21], [-7.29, 3.82, 21.15], [-7.21, 0.27, 21.13], [-6.61, 5.59, 21.12], [-7.89, 2.03, 21.11], [-8.73, 6.64, 22.03], [-5.76, 3.27, 22.12], [-8.13, 4.02, 22.85], [-6.43, 0.62, 22.82], [-0.03, 6.96, 23.57], [-0.02, 3.39, 23.81], [-9.03, 1.62, 23.55], [-5.62, 5.41, 23.61], [-4.77, 3.81, 25.4], [-8.77, 6.74, 25.11], [-1.18, 6.91, 43.76], [-2.12, 1.91, 44.39], [-1.4, 3.0, 42.34], [-2.18, 5.35, 42.25], [-1.4, 6.57, 40.26], [-8.61, 6.55, 40.3], [-1.4, 3.01, 38.3], [-2.18, 5.35, 38.3], [-1.4, 6.56, 36.31], [-8.62, 6.54, 36.31], [-1.4, 3.01, 34.33], [-2.18, 5.35, 34.33], [-1.4, 6.56, 32.34], [-8.62, 6.54, 32.34], [-1.43, 3.0, 30.35], [-2.21, 5.33, 30.43], [-1.37, 6.54, 28.51], [-8.6, 6.62, 28.44], [-1.27, 3.23, 26.71], [-1.99, 5.46, 26.53], [-4.4, 2.18, 43.76], [-5.34, 4.27, 44.39], [-4.62, 5.36, 42.34], [-5.4, 0.62, 42.25], [-4.62, 1.83, 40.26], [-2.17, 1.82, 40.3], [-4.62, 5.37, 38.3], [-5.4, 0.62, 38.3], [-4.62, 1.82, 36.31], [-2.18, 1.8, 36.31], [-4.62, 5.37, 34.33], [-5.4, 0.62, 34.33], [-4.62, 1.82, 32.34], [-2.18, 1.8, 32.34], [-4.64, 5.37, 30.37], [-5.36, 0.63, 30.29], [-4.63, 1.78, 28.2], [-2.19, 1.77, 28.37], [-4.34, 5.39, 26.7], [-5.5, 0.42, 26.22], [-7.62, 4.55, 43.76], [-8.56, 6.64, 44.39], [-7.84, 0.63, 42.34], [-8.62, 2.98, 42.25], [-7.83, 4.2, 40.26], [-5.39, 4.18, 40.3], [-7.84, 0.64, 38.3], [-8.62, 2.99, 38.3], [-7.84, 4.19, 36.31], [-5.4, 4.17, 36.31], [-7.84, 0.64, 34.33], [-8.62, 2.99, 34.33], [-7.84, 4.19, 32.34], [-5.4, 4.17, 32.34], [-7.79, 0.7, 30.41], [-8.63, 3.03, 30.29], [-7.84, 4.31, 28.31], [-5.42, 4.09, 28.44], [-7.88, 0.81, 26.52], [-8.51, 3.15, 26.17]], "largest_force_eV_per_A": 0.102}, "notes_on_the_results": {"warnings": ["The interface has rearranged, moving an atom of F in GaF₃ by 1.9 Å. The work includes that, and another search could end elsewhere."]}, "run_times": ["structure search with the learned potential PET-MAD and D3 (172 atoms): 365 s on 16 vCPUs (Intel Xeon).", "r²SCAN+rVV10 potentials and edges of a bulk crystal in our DFT code, 2 runs (2 to 8 atoms): 5 to 7 s each on 16 vCPUs (AMD EPYC, Intel Xeon).", "HSE06 band edges of a bulk crystal in our DFT code, 2 runs (2 to 8 atoms): 6 to 15 s each on 16 vCPUs (AMD EPYC, Intel Xeon).", "r²SCAN+rVV10 relaxation of a slab in our DFT code, 3 runs (60 to 172 atoms): 54 to 540 s each on 16 vCPUs (AMD EPYC, Intel Xeon).", "r²SCAN+rVV10 single point of a slab in our DFT code, 3 runs (60 to 172 atoms): 22 to 146 s each on 16 vCPUs (AMD EPYC, Intel Xeon)."]}